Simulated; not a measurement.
{"formula": "ZrW2O8", "space_group": "C2/m", "property": "lattice thermal conductivity", "of": {"temperature_K": 300}, "method": {"name": "the phonons' Boltzmann equation with three-phonon, four-phonon and isotope scattering, and wave-like tunnelling between branches, on forces from r²SCAN+rVV10", "program": "The DFT code, phono3py 4.13 and FourPhonon 1.3, with our own scripts for the force constants", "known_error": "In our test of r²SCAN near 300 K on 44 crystals that are bonded in three dimensions, it lay typically 13% above single crystals' measured values and 50% above polycrystals', and one in ten was off by a factor of 2."}, "notes": ["The crystal is taken as perfectly ordered, and any mixing of its elements on one kind of site, as in a solid solution, would usually lower the conductivity, and greatly if their masses differ widely.", "The conductivity is a mean over directions, for the perfect lattice as it is at 0 K, whether or not that survives to this temperature.", "The force constants were fitted to the forces in 128 randomly displaced supercells, with Born charges found by perturbation theory with r²SCAN.", "The strongest bonds set the cubic forces' share, which says little of a loosely held atom.", "The carriers' medians are weighted by the heat that each mode carries, and that of the free path needn't be the product of the other two. These medians follow whichever modes still carry the heat, so more scattering can raise them.", "The carriers' speed along a direction is only its part that way, and the figures that name no direction are of the mean.", "Branches are counted from the lowest at each wavevector.", "The phonons' mesh has 810 wavevectors, and a listed mode's share of the heat is that of all its equivalent wavevectors together. The modes nearest Γ also stand for the longer waves that the mesh misses, so their shares, and those of the lowest frequencies, depend on the mesh.", "Tunnelling between branches is in the conductivity, and is left out of the shares of the heat and of the medians.", "An element's sites are numbered in the order in which the structure lists them.", "Wavevectors q are in the reciprocal axes of the conventional cell.", "The values leave out spin–orbit coupling.", "The remaining notes are on the crystal's structure and ground state.", "In a wide-gap oxide of Ti, V, Nb, Ta, Mo or W, the gap in r²SCAN+rVV10 is typically 0 to 15% below the measured edge of absorption, by our tests."], "caution": "The crystal's structure or ground state is in some doubt; see the notes after the results.", "values": {"conductivity_W_per_m_K": 3.3, "conductivity_by_axis_W_per_m_K": {"a": 3.9, "b": 3.9, "c": 2.0}, "principal_conductivities_W_per_m_K": [1.9, 3.9, 4.1], "isotopically_pure_conductivity_W_per_m_K": 3.3, "conductivity_in_100_nm_grains_W_per_m_K": 2.6, "conductivity_by_axis_within_one_100_nm_grain_W_per_m_K": {"a": 3.1, "b": 3.1, "c": 1.6}, "frequency_below_which_heat_is_carried_in_100_nm_grains_cm-1": {"50%": 55, "90%": 217}, "percent_of_heat_by_the_lowest_three_branches_in_100_nm_grains": 72, "lattice_thermal_diffusivity_mm2_per_s": 1.5, "isochoric_heat_capacity_MJ_per_m3_K": 2.15, "heat_carriers": {"median_free_path_nm": 15, "median_speed_km_per_s": 2.3, "median_lifetime_ps": 6.9, "percent_of_heat_capacity_that_carries_half_the_heat": 1.9}, "heat_carriers_along_the_best_direction": {"median_speed_km_per_s": 1.9, "median_lifetime_ps": 4.8, "percent_of_heat_capacity_that_carries_half_the_heat": 1.7}, "heat_carriers_along_the_worst_direction": {"median_speed_km_per_s": 1.3, "median_lifetime_ps": 9.5, "percent_of_heat_capacity_that_carries_half_the_heat": 0.63}, "frequency_below_which_heat_is_carried_cm-1": {"50%": 46, "90%": 171}, "percent_of_heat_by_frequency_cm-1": {"0 to 50": 54, "50 to 100": 27, "100 to 150": 7, "150 to 200": 4, "200 to 250": 2, "250 to 300": 2, "over 300": 4}, "percent_of_heat_by_branch": {"1": 28, "2": 28, "3": 21, "4": 3, "5": 3, "6": 1, "7 to 33": 14}, "modes_that_carry_the_most_heat": [{"branch": 2, "at": "q = (1/5, 0, 0)", "equivalent_wavevectors": 2, "frequency_cm-1": 17, "speed_km_per_s": 2.4, "lifetime_ps": 94, "percent_of_heat": 2.4}, {"branch": 3, "at": "q = (0, 1/9, 1/9)", "equivalent_wavevectors": 4, "frequency_cm-1": 36, "speed_km_per_s": 4.4, "lifetime_ps": 16, "percent_of_heat": 2.1}, {"branch": 3, "at": "q = (0, 1/9, 0)", "equivalent_wavevectors": 2, "frequency_cm-1": 31, "speed_km_per_s": 4.7, "lifetime_ps": 25, "percent_of_heat": 2.1}, {"branch": 2, "at": "q = (0, 1/9, 0)", "equivalent_wavevectors": 2, "frequency_cm-1": 17, "speed_km_per_s": 2.9, "lifetime_ps": 60, "percent_of_heat": 1.9}, {"branch": 1, "at": "q = (1/5, 1/9, 0)", "equivalent_wavevectors": 4, "frequency_cm-1": 19, "speed_km_per_s": 2.2, "lifetime_ps": 54, "percent_of_heat": 1.8}, {"branch": 2, "at": "q = (0, 0, 1/9)", "equivalent_wavevectors": 2, "frequency_cm-1": 14, "speed_km_per_s": 2.3, "lifetime_ps": 74, "percent_of_heat": 1.7}, {"branch": 3, "at": "q = (1/5, 0, −1/9)", "equivalent_wavevectors": 2, "frequency_cm-1": 29, "speed_km_per_s": 3.2, "lifetime_ps": 40, "percent_of_heat": 1.6}, {"branch": 1, "at": "q = (0, 1/9, 1/9)", "equivalent_wavevectors": 4, "frequency_cm-1": 15, "speed_km_per_s": 2.3, "lifetime_ps": 34, "percent_of_heat": 1.3}], "heat_capacity_weighted_anharmonic_linewidth_percent_of_frequency": 3.9, "cubic_forces_at_classical_thermal_displacements_percent_of_harmonic": 14, "four_phonon_percent_of_heat_carrying_phonons_scattering": 14, "tunnelling_percent_of_conductivity": 11}, "measured": ["Measured on ZrW2O8 (P213): thermal conductivity 0.8 W/(m K) (298 K)."], "structure": {"cell": {"a": 9.523, "b": 6.073, "c": 5.46, "beta": 95.55}, "sites": [["Zr", "2a", 0, 0, 0], ["W", "4i", 0.3552, 0, 0.3163], ["O", "4i", 0.1661, 0, 0.2845], ["O", "4i", 0.3981, 0, 0.6372], ["O", "8j", 0.1081, 0.2425, 0.8289]], "relaxed_in": "r²SCAN+rVV10", "starting_structure": "a guess, made by putting other elements into another crystal's structure, and relaxing or resizing it with learned potentials"}, "ground_state": {"method": "r²SCAN+rVV10", "program": "dft", "energy_above_hull_meV_per_atom": 63, "magnetic_order": "none"}, "notes_on_the_results": {"notes": ["The direction of the lowest principal value lies 13° from c.", "The conductivity would be 16% higher without four-phonon scattering, and 2% lower in the relaxation-time approximation.", "Our own correction for the longest sound waves, which phono3py's mesh samples poorly, gives 10% of the conductivity.", "The grains' walls are taken to scatter every phonon. The conductivity in grains includes 0.37 W/(m K) of tunnelling, which was calculated again with the walls' scattering added to the modes' widths. The values by axis within one grain include tunnelling.", "Tunnelling isn't calculated again for the mean values without four-phonon scattering and with one isotope of each element, but is held at 0.37 W/(m K).", "By the fitted force constants, the lowest optical mode at Γ is 70 cm⁻¹, with 70% of its kinetic energy on O (62% on O3) and 30% on W; and the lowest mode of the waves that double the cell, at q = (1/2, 1/2, 1/2), is 33 cm⁻¹, with 60% of its kinetic energy on W, 24% on O (12% on O3) and 16% on Zr. Under 40 cm⁻¹ the fit can be off by tens of cm⁻¹, and can hide a weak instability. A mode can be low because its atoms are heavy, so these shares needn't show which atom is held most loosely.", "A separate calculation of its harmonic spectrum, by frozen waves, found no imaginary mode at its own wavevectors.", "The remaining notes are on the crystal's structure and ground state.", "The crystal's relaxation moved far from the starting structure.", "The crystal's strongest bonds, judged by their lengths, formed layers before its relaxation, and now form a three-dimensional network."]}, "run_times": {"this_property": ["Drawing of randomly displaced supercells: 1 s on 4 vCPUs (Intel Xeon).", "r²SCAN+rVV10 single point, 30 runs: from 8 s (33 atoms, 6 k-points) to 25 s (55 atoms, 3 k-points) on 4 vCPUs, summing to 7.5 min.", "r²SCAN+rVV10 single point, 102 runs: from 5 s (55 atoms, 6 k-points) to 13 s (55 atoms, 9 k-points) on 16 vCPUs, summing to 14 min.", "r²SCAN DFPT permittivity and Born charges with their ground state (11 atoms, 64 k-points, further k-points of its own for the field's response): 10 s on 16 vCPUs (AMD EPYC).", "phono3py and FourPhonon, phonon Boltzmann transport with three-phonon scattering and randomly sampled four-phonon processes, after a fit of force constants to given forces (11 atoms, 810 three-phonon q-points): 5.5 min on 16 vCPUs (AMD EPYC).", "Together these used 5.8 vCPU-hours."]}}